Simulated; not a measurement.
{"material": "I4/mmm Pt₂Si(101) on F-43m AlP(110)", "family": "metals on semiconductors and insulators", "design": {"substrate": "AlP", "film": "Pt2Si", "fit": 1}, "method": "One abrupt interface between two stoichiometric slabs in vacuum, at 0 K, with the film strained to the substrate. Indices are on the axes of each space group's standard setting. Each crystal was relaxed beforehand in r²SCAN+rVV10 in VASP. The learned potential PET-MAD ranked its faces and endings, and with D3 chose the arrangement, and but for magnetic metals and some other magnets set the film's thinning and inner displacements and each slab's far face, which DFT holds as they are. r²SCAN+rVV10 in our DFT code (PAW, 480 eV, dipole correction) relaxed up to 6 Å on each side of the interface, and the same atoms of each slab alone, for up to three pairs of endings. The values are those of the pair with the highest work of separation less the cost of its two cuts, which is the potential's less what the bare slabs gain in DFT. Band edges are those of the unstrained bulk crystals in HSE06, plus any spin–orbit shift from r²SCAN in VASP, lined up by the atoms' potentials in each slab's middle, and followed to the interface along any field there.", "check_against_measurements": {"summary": "The barriers were compared with published measurements on 249 pairs, whatever face was measured and with a pair's two barriers related by its measured gap, and were 0.45 eV off for electrons and 0.53 for holes (root mean square), with the largest misses on wide gaps. Their differences between two substrates under one metal beat predicting none, though for electrons only narrowly without the gaps of over 5 eV, but those between two metals on one substrate didn't: they were 0.44 eV off against 0.38, though 70% of those measured at 0.2 eV or more had the right sign. The works were compared with those of 62 pairs, mostly from liquid drops on ceramics or glass and then raised by 28% (the median by which the solid metals' calculated surface energies exceed their liquids' measured surface tensions), and were 0.76 J/m² too high on average, most of all on nitrides, SiC and diamond, and their differences were worse than predicting none (1.04 against 0.54 J/m²). The dipole is unchecked. Where two metals' barriers were calculated to differ by 0.65 eV or more, the measured difference was typically a third of that, so a ranking of metals is the calculation's, and may not hold in real contacts. The 25 electron barriers that were calculated at 0.6 eV or less, with 1.5 eV or more for holes, were 0.5 eV too low on average. About a fifth of the library was added after this comparison: most of its magnets, ordered alloys and semimetals, every crystal of over 24 atoms, and those with Pr, Nd or a noble gas. Eleven electron barriers with those metals, seven of them Cr's, were then 0.77 eV off, or 0.43 without Cr on BN, which was 2.2 eV too low. Three more were stopped unfinished.", "properties": {"electron barrier": {"bar": "missed, with an error in a change of substrate of 0.63 eV, against a bar of 0.40 and 1.31 for predicting no change", "least_change_taken_as_resolved": "0.65 eV"}, "hole barrier": {"bar": "missed, with an error in a change of substrate of 0.80 eV, against a bar of 0.40 and 1.71 for predicting no change", "least_change_taken_as_resolved": "0.8 eV"}}, "failed": {"a barrier's change between two metals on one substrate": "an error of 0.44 eV, against a bar of 0.40 and 0.38 for predicting no change", "work of separation": "an error in a change of 1.04 J/m², against a bar of 0.45 and 0.54 for predicting no change"}}, "known_limit": "Against measurements of liquid metals on crystals with a gap, this method's works of separation did worse than predicting no change. They are those of ideal, clean faces, and can be many times the measured ones, above all on diamond, SiC and nitrides. Our DFT code often warns that a k-mesh, which is shifted off Γ, lacks the crystal's symmetry. For 107 bulk crystals with that warning, the HSE06 gaps were within 0.1 eV of VASP's. Its effect on the slabs is untested.", "warnings": ["Nothing tests how far the two crystals would react in time, or whether this interface could be grown. Other faces, endings or oxygen contents can give very different values."], "substrate": {"formula": "AlP", "space_group": "F-43m", "lattice_lengths_A": [5.464, 5.464, 5.464], "face": "(110)", "cells_in_the_ending": 1, "outer_planes_before_relaxing": "AlP, AlP at 1.9 Å", "on_the_relaxed_bare_face": "each element's outermost atom lies at a depth of 0.0 Å for P and 0.6 Å for Al", "hse06_gap_eV": 2.27, "r2scan_rvv10_gap_without_spin_orbit_coupling_eV": 1.86, "spin_orbit_coupling_included": false, "bare_ionisation_energy_eV": 6.29, "bare_electron_affinity_eV": 4.02}, "film": {"formula": "Pt2Si", "space_group": "I4/mmm", "lattice_lengths_A": [3.938, 3.938, 5.954], "face": "(101)", "cells_in_the_ending": 1, "outer_planes_before_relaxing": "Pt, Si at 0.8 Å, Pt at 1.6 Å", "on_the_relaxed_bare_face": "each element's outermost atom lies at a depth of 0.0 Å for Pt and 0.5 Å for Si", "note": "The lattice lengths are the unstrained crystal's, and the bare levels the strained film's.", "bare_work_function_eV": 5.05}, "fit": "6 cells of Pt₂Si(101) on 4 of AlP(110), with [010] along [1-10], in 84.4 Å² and 152 atoms; the film is strained by +2.1% and −1.9% in the plane and +0.3% along its normal", "values": {"electron_barrier_eV": 0.94, "hole_barrier_eV": 1.32, "work_of_separation_J_per_m2": 1.72, "shortest_distance_across_A": 2.32, "interface_dipole_eV": 0.08}, "standard_errors": {}, "definitions": {"electron_barrier_eV": "The substrate's conduction edge less the Fermi level.", "hole_barrier_eV": "The Fermi level less the substrate's valence edge.", "work_of_separation_J_per_m2": "The energy to part the interface into two relaxed slabs, with the film still strained.", "shortest_distance_across_A": "The shortest distance between an atom of the substrate and one of the film.", "interface_dipole_eV": "How far joining raises the film's levels against the substrate's, from where a common vacuum level puts them."}, "search": ["the learned potential PET-MAD, with D3's dispersion, relaxed 32 placings, and has a work of separation of 1.87 J/m² for this one", "AlP ends, before relaxing and in one cell of its face, in AlP, AlP at 1.9 Å", "Pt₂Si ends, before relaxing and in one cell of its face, in Pt, Si at 0.8 Å, Pt at 1.6 Å"], "other_endings": [], "bonding": "shortest distance across 2.32 Å (Pt–P, the film's atom first); contacts within 1.17 times their covalent radii and 0.7 Å of both atoms' shortest: Pt–P 7.1 per nm² at 2.32–2.56 Å, Pt–Al 7.1 per nm² at 2.41–2.67 Å", "structure": {"cell_A": [[3.863, 0.0, 0.0], [0.0, 21.854, 0.0], [0.0, 0.0, 44.8]], "symbols": "Al P Al P Al P Al P Al P Al P Al P Al P Al P Al P Al P Al P Al P Al P Al P Al P Al P Al P Al P Al P Al P Al P Al P Al P Al P Al P Al P Al P Al P Al P Al P Al P Al P Al P Al P Al P Al P Al P Al P Al P Pt Si Pt Pt Si Pt Pt Si Pt Pt Si Pt Pt Si Pt Pt Si Pt Pt Si Pt Pt Si Pt Pt Si Pt Pt Si Pt Pt Si Pt Pt Si Pt Pt Si Pt Pt Si Pt Pt Si Pt Pt Si Pt Pt Si Pt Pt Si Pt Pt Si Pt Pt Si Pt Pt Si Pt Pt Si Pt Pt Si Pt Pt Si Pt", "substrate_atoms": 80, "positions_from_the_learned_potential_A": [[1.93, 2.33, 7.72], [3.86, 1.22, 7.11], [3.86, 0.0, 9.13], [1.93, 4.1, 9.22], [1.93, 2.72, 11.16], [0.0, 1.34, 11.12], [0.0, 0.0, 13.07], [1.93, 4.1, 13.07], [1.93, 2.73, 15.0], [0.0, 1.37, 15.0], [0.0, 0.0, 16.93], [1.93, 4.1, 16.93], [1.93, 2.73, 18.86], [0.0, 1.37, 18.86], [0.0, 21.79, 20.76], [1.93, 4.13, 20.76], [1.9, 2.64, 22.57], [3.84, 1.28, 22.67], [0.66, 0.57, 24.8], [1.85, 3.76, 24.58], [1.93, 7.79, 7.72], [3.86, 6.69, 7.11], [3.86, 5.47, 9.13], [1.93, 9.56, 9.22], [1.93, 8.18, 11.16], [0.0, 6.81, 11.12], [0.0, 5.46, 13.07], [1.93, 9.56, 13.07], [1.93, 8.2, 15.0], [0.0, 6.83, 15.0], [0.0, 5.46, 16.93], [1.93, 9.56, 16.93], [1.93, 8.2, 18.86], [0.0, 6.83, 18.86], [0.0, 5.5, 20.83], [1.95, 9.52, 20.83], [1.92, 8.19, 22.83], [3.85, 6.78, 22.86], [3.8, 5.16, 24.63], [1.93, 9.9, 24.44], [1.93, 13.25, 7.72], [3.86, 12.15, 7.11], [3.86, 10.93, 9.13], [1.93, 15.03, 9.22], [1.93, 13.64, 11.16], [0.0, 12.27, 11.12], [0.0, 10.93, 13.07], [1.93, 15.02, 13.07], [1.93, 13.66, 15.0], [0.0, 12.29, 15.0], [0.0, 10.93, 16.93], [1.93, 15.02, 16.93], [1.93, 13.66, 18.86], [0.0, 12.29, 18.86], [0.03, 10.89, 20.76], [1.93, 15.1, 20.78], [1.97, 13.74, 22.69], [0.04, 12.45, 22.52], [0.01, 11.27, 24.52], [2.66, 14.6, 24.84], [1.93, 18.72, 7.72], [3.86, 17.61, 7.11], [3.86, 16.39, 9.13], [1.93, 20.49, 9.22], [1.93, 19.11, 11.16], [0.0, 17.73, 11.12], [0.0, 16.39, 13.07], [1.93, 20.49, 13.07], [1.93, 19.12, 15.0], [0.0, 17.76, 15.0], [0.0, 16.39, 16.93], [1.93, 20.49, 16.93], [1.93, 19.12, 18.86], [0.0, 17.76, 18.86], [3.85, 16.42, 20.78], [1.93, 20.44, 20.8], [1.87, 19.12, 22.76], [3.81, 17.78, 22.73], [3.84, 16.6, 24.74], [1.87, 20.42, 24.73], [3.64, 1.18, 37.69], [1.71, 21.78, 37.21], [1.71, 2.42, 36.25], [1.71, 0.02, 34.68], [1.71, 2.4, 33.83], [3.64, 1.13, 33.03], [1.71, 2.27, 31.39], [3.65, 0.99, 30.57], [1.72, 21.58, 29.75], [3.65, 0.92, 28.07], [1.76, 21.49, 27.36], [1.63, 2.18, 26.39], [3.64, 15.75, 37.69], [1.71, 14.49, 37.21], [1.71, 16.98, 36.25], [1.71, 14.59, 34.68], [1.71, 16.97, 33.83], [3.64, 15.7, 33.03], [1.71, 16.84, 31.39], [3.65, 15.59, 30.56], [1.72, 14.31, 29.74], [3.67, 15.46, 28.11], [1.68, 14.23, 27.23], [1.8, 16.52, 26.34], [1.71, 19.39, 37.69], [3.64, 18.14, 37.21], [3.64, 20.63, 36.25], [3.64, 18.23, 34.68], [3.64, 20.61, 33.83], [1.71, 19.34, 33.03], [3.64, 20.48, 31.39], [1.72, 19.21, 30.51], [3.67, 17.94, 29.66], [1.78, 19.09, 27.94], [3.74, 17.84, 27.16], [3.74, 20.27, 26.22], [3.64, 8.46, 37.69], [1.71, 7.21, 37.21], [1.71, 9.7, 36.25], [1.71, 7.3, 34.68], [1.71, 9.68, 33.83], [3.64, 8.42, 33.03], [1.71, 9.55, 31.39], [3.64, 8.26, 30.61], [1.7, 6.97, 29.73], [3.62, 8.29, 28.25], [1.69, 7.12, 27.16], [1.66, 9.43, 26.7], [1.71, 12.1, 37.69], [3.64, 10.85, 37.21], [3.64, 13.34, 36.25], [3.64, 10.94, 34.68], [3.64, 13.32, 33.83], [1.71, 12.06, 33.03], [3.64, 13.19, 31.39], [1.7, 11.94, 30.59], [3.61, 10.7, 29.78], [1.65, 11.93, 28.15], [3.59, 10.68, 27.32], [3.61, 12.99, 26.42], [1.71, 4.82, 37.69], [3.64, 3.57, 37.21], [3.64, 6.06, 36.25], [3.64, 3.66, 34.68], [3.64, 6.04, 33.83], [1.71, 4.77, 33.03], [3.64, 5.91, 31.39], [1.71, 4.63, 30.61], [3.64, 3.33, 29.8], [1.7, 4.46, 28.23], [3.62, 3.35, 27.33], [3.64, 5.82, 26.94]], "relaxed_positions_A": [[1.93, 2.33, 7.72], [3.86, 1.22, 7.11], [3.86, 0.0, 9.13], [1.93, 4.1, 9.22], [1.93, 2.72, 11.16], [0.0, 1.34, 11.12], [0.0, 0.0, 13.07], [1.93, 4.1, 13.07], [1.93, 2.73, 15.0], [0.0, 1.37, 15.0], [0.0, 0.0, 16.93], [1.93, 4.1, 16.93], [1.93, 2.73, 18.86], [0.0, 1.37, 18.86], [0.0, 21.8, 20.78], [1.93, 4.12, 20.77], [1.9, 2.64, 22.59], [3.83, 1.27, 22.71], [0.59, 0.55, 24.87], [1.84, 3.77, 24.6], [1.93, 7.79, 7.72], [3.86, 6.69, 7.11], [3.86, 5.47, 9.13], [1.93, 9.56, 9.22], [1.93, 8.18, 11.16], [0.0, 6.81, 11.12], [0.0, 5.46, 13.07], [1.93, 9.56, 13.07], [1.93, 8.2, 15.0], [0.0, 6.83, 15.0], [0.0, 5.46, 16.93], [1.93, 9.56, 16.93], [1.93, 8.2, 18.86], [0.0, 6.83, 18.86], [-0.01, 5.5, 20.85], [1.94, 9.51, 20.83], [1.9, 8.19, 22.84], [3.83, 6.78, 22.88], [3.78, 5.18, 24.68], [1.9, 9.91, 24.45], [1.93, 13.25, 7.72], [3.86, 12.15, 7.11], [3.86, 10.93, 9.13], [1.93, 15.03, 9.22], [1.93, 13.64, 11.16], [0.0, 12.27, 11.12], [0.0, 10.93, 13.07], [1.93, 15.02, 13.07], [1.93, 13.66, 15.0], [0.0, 12.29, 15.0], [0.0, 10.93, 16.93], [1.93, 15.02, 16.93], [1.93, 13.66, 18.86], [0.0, 12.29, 18.86], [0.01, 10.89, 20.77], [1.92, 15.1, 20.78], [1.95, 13.75, 22.7], [0.02, 12.45, 22.52], [-0.02, 11.28, 24.53], [2.7, 14.59, 24.83], [1.93, 18.72, 7.72], [3.86, 17.61, 7.11], [3.86, 16.39, 9.13], [1.93, 20.49, 9.22], [1.93, 19.11, 11.16], [0.0, 17.73, 11.12], [0.0, 16.39, 13.07], [1.93, 20.49, 13.07], [1.93, 19.12, 15.0], [0.0, 17.76, 15.0], [0.0, 16.39, 16.93], [1.93, 20.49, 16.93], [1.93, 19.12, 18.86], [0.0, 17.76, 18.86], [3.85, 16.43, 20.79], [1.93, 20.46, 20.8], [1.88, 19.14, 22.76], [3.82, 17.8, 22.72], [3.86, 16.62, 24.73], [1.85, 20.42, 24.77], [3.65, 1.16, 37.73], [1.72, 21.76, 37.25], [1.72, 2.39, 36.28], [1.73, -0.01, 34.72], [1.73, 2.37, 33.87], [3.66, 1.11, 33.06], [1.73, 2.24, 31.43], [3.66, 0.98, 30.6], [1.73, 21.57, 29.8], [3.67, 0.89, 28.08], [1.76, 21.45, 27.43], [1.66, 2.18, 26.41], [3.65, 15.73, 37.73], [1.72, 14.47, 37.25], [1.72, 16.96, 36.28], [1.73, 14.56, 34.72], [1.73, 16.94, 33.87], [3.66, 15.68, 33.06], [1.73, 16.81, 31.43], [3.66, 15.57, 30.6], [1.73, 14.31, 29.79], [3.68, 15.44, 28.14], [1.7, 14.21, 27.27], [1.82, 16.47, 26.34], [1.72, 19.37, 37.73], [3.66, 18.11, 37.25], [3.66, 20.61, 36.28], [3.66, 18.21, 34.72], [3.66, 20.59, 33.87], [1.73, 19.32, 33.06], [3.66, 20.46, 31.43], [1.74, 19.19, 30.52], [3.68, 17.94, 29.69], [1.79, 19.04, 27.96], [3.75, 17.78, 27.19], [3.73, 20.25, 26.26], [3.65, 8.44, 37.73], [1.72, 7.19, 37.25], [1.72, 9.68, 36.28], [1.73, 7.28, 34.72], [1.73, 9.66, 33.87], [3.66, 8.4, 33.06], [1.73, 9.53, 31.43], [3.65, 8.24, 30.65], [1.72, 6.96, 29.76], [3.65, 8.29, 28.28], [1.72, 7.12, 27.24], [1.69, 9.44, 26.72], [1.72, 12.08, 37.73], [3.66, 10.83, 37.25], [3.66, 13.32, 36.28], [3.66, 10.92, 34.72], [3.66, 13.3, 33.87], [1.73, 12.04, 33.06], [3.66, 13.17, 31.43], [1.72, 11.92, 30.64], [3.63, 10.69, 29.82], [1.67, 11.93, 28.2], [3.61, 10.69, 27.36], [3.63, 13.0, 26.44], [1.72, 4.8, 37.73], [3.66, 3.54, 37.25], [3.66, 6.04, 36.28], [3.66, 3.64, 34.72], [3.66, 6.02, 33.87], [1.73, 4.75, 33.06], [3.66, 5.89, 31.43], [1.73, 4.61, 30.65], [3.66, 3.3, 29.82], [1.73, 4.46, 28.26], [3.65, 3.34, 27.34], [3.66, 5.83, 26.99]], "largest_force_eV_per_A": 0.013}, "run_times": ["structure search with the learned potential PET-MAD and D3 (152 atoms): 260 s on 16 vCPUs (AMD EPYC).", "r²SCAN+rVV10 potentials and edges of a bulk crystal in our DFT code (2 atoms): 12 s on 16 vCPUs (AMD EPYC).", "HSE06 band edges of a bulk crystal in our DFT code (2 atoms): 4 s on 16 vCPUs (AMD EPYC).", "r²SCAN+rVV10 relaxation of a slab in our DFT code, 3 runs (72 to 152 atoms): 84 to 686 s each on 16 vCPUs (Intel Xeon).", "r²SCAN+rVV10 single point of a slab in our DFT code, 3 runs (72 to 152 atoms): 57 to 786 s each on 16 vCPUs (Intel Xeon)."]}